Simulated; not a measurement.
{"formula": "NaYB12", "space_group": "Fm-3m", "property": "plasma frequency and Fermi velocity", "method": {"name": "r²SCAN", "program": "The DFT code and BoltzTraP2 26.3.1", "known_error": "In our tests on 28 metals, its plasma frequencies missed the measured ones by 13% in the median and were mostly too high, most of all in the magnets Fe and FeSn, at 1.7 and 2.6 times the measured."}, "notes": ["The sums over the Fermi surface are at 300 K, without spin–orbit coupling. The plasma frequency is Drude's, unscreened. All electrons are taken to have one mean free path λ, which isn't calculated. Correlations that make electrons heavier are left out."], "caution": "Some of these results are doubtful; see the notes after them.", "structure": {"cell": {"a": 8.238}, "sites": [["Na", "4a", 0, 0, 0], ["Y", "4b", 0.5, 0.5, 0.5], ["B", "48g", 0.1007, 0.25, 0.25]], "relaxed_in": "r²SCAN", "starting_structure": "a guess, made by putting other elements into another crystal's structure, and relaxing or resizing it with learned potentials"}, "values": {"plasma_frequency_eV": 1.47, "rms_fermi_velocity_1e5_m_per_s": 4.32, "resistivity_times_mean_free_path_1e-16_ohm_m2": 104}, "ground_state": {"method": "r²SCAN", "program": "dft", "energy_above_hull_meV_per_atom": 0, "magnetic_order": "none"}, "notes_on_the_results": {"notes": ["On their own k-mesh, these sums have 0.044 states per eV and atom at the Fermi level.", "A check of the slopes at some points suggests that the interpolation makes the plasma frequency about 6% too low.", "In this method it has few carriers, whose number rests on a slight overlap of the bands, so these figures are only rough.", "The remaining notes are on the crystal's structure and ground state.", "Learned potentials relaxed some other structures of this formula and put them higher, and DFT didn't calculate them, so one may still be lower.", "The ground state's bands, in r²SCAN, touch or overlap only slightly, and that functional can close a real gap."]}, "run_times": {"this_property": ["r²SCAN single point with band energies, 2 runs (14 atoms, 7×7×7 k-mesh): 4 s (bands at 56 k-points) and 5 s (bands at 29 k-points) on 4 vCPUs (AMD EPYC).", "r²SCAN single point with band energies, 21 runs (14 atoms, 7×7×7 k-mesh): from 5 s (bands at 320 k-points) to 27 s (bands at 2,396 k-points) on 16 vCPUs, summing to 4.8 min.", "BoltzTraP2, band interpolation and Boltzmann transport, 6 runs (14 atoms, 4 bands): from 4 s (56 irreducible k-points) to 67 s (2,168 irreducible k-points) on 4 vCPUs (AMD EPYC), summing to 1.8 min.", "BoltzTraP2, band interpolation and Boltzmann transport, 2 runs (14 atoms, 4 bands): 6.8 min (5,984 irreducible k-points) and 55 min (16,767 irreducible k-points) on 32 vCPUs.", "Together these used 34 vCPU-hours."]}}